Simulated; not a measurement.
{"property": "local vibrational modes of a defect", "host": "monoclinic ZrO₂", "formula": "ZrO2", "defect": "N on a site of O paired with Ta on a site of Zr", "symbol": "N_O–Ta_Zr", "charge": "-1", "space_group_of_the_host": "P2_1/c", "series": ["Local modes of N on a site of O paired with another defect, in monoclinic ZrO₂", "Local modes of N_O–Ta_Zr in monoclinic ZrO₂, by charge", "Local modes of N_O–Ta_Zr(-1) across hosts"], "method": "Every value is calculated by DFT, and not measured, in the plane-wave PAW program VASP 6.6.1, and is in the meta-GGA r²SCAN unless it's under another method's name. The cell has 72 sites, on the lattice of r²SCAN in our DFT code, with one mean-value k-point, a cutoff of 500 eV and the PAW files N_GW_new, O_GW_new, Ta_sv_GW and Zr_sv_GW. Its charge has a uniform background, and its forces no correction for that. Each run began with a rough one in PBEsol, from neutral atoms, whose mismatch in charge can set off a BRMIX warning there. The form and spin that it starts from were the lowest at this charge in HSE06, in a search of many sites, shapes and spins in our DFT code, on an earlier build, in which this charge is stable for some Fermi levels. That leaves out states whose carrier spreads into the host's bands. Such a search misses a lower form in about 4% of cases. r²SCAN relaxed that start, and moved the light atom (N#1) by ±0.02 Å along three axes. The other force constants began as the perfect supercell's in r²SCAN, with guessed springs for new bonds. Those that a local mode needs were then calculated, by further moves along it, until at least 95% of it lay along calculated moves. That analysis is by our own code. To compare methods, the screened hybrid HSE06 and the GGAs PBEsol and RPBE were each set to relax the defect in that cell, and to move one light atom there along its stiffest axis. All keep that one lattice. Each method's own would change its values. There is no dispersion term, spin–orbit coupling, temperature or zero-point expansion of the lattice.", "lab_check": "For modes of heavier atoms, r²SCAN passed a check against 45 measured lines in semiconductors, with none in an oxide. It found no mode for one. Its harmonic values of the rest were 2.0% off on average and 9% at worst, and its changes between defects in one host were 8% off, with the right sign in 269 of the 270 that were over 3%. HSE06 was about 2% off, and PBEsol and RPBE 3 to 4% too low. Over both H and heavier atoms, 45 isotope shifts were 4.6% off. Most of the measured lines were read in abstracts, reviews and tables, and no mode in a gap of the host's bands was among them.", "known_error": "In 95 defects in oxides, nitrides and other crystals with wide gaps, a cell of about twice this size changed local modes by 0.5% on average and 2.6% at most, but for one that relaxed otherwise. A 2×2×2 k-mesh changed those of about 120 defects by 0.2% on average and 3% at most. Harder PAW files at 950 eV changed 115 defects' modes by 0.5% on average and 7% at most. Moving every atom changed three defects' by at most 0.2%. A mode near a band's edge can count as local in one cell and not in another, and one can be missed if it's weakly localised, above all in a gap, or if it lies mostly on a displaced neighbour. Under 1,000 cm⁻¹ HSE06's values, which come from its forces, are now and then rough. ", "definitions": "A local mode here lies outside the perfect crystal's phonon bands (over 1% above their top, or in a gap and 2.5% clear of them), and has at least 30% of its kinetic energy on the light atoms and their neighbours. The defect's other atoms may have modes of their own, which are given apart, and only where they were calculated and lie over 2% above the bands. The point group is that of the atoms within about 3 Å of the defect, to 0.05 Å. Modes that it makes degenerate are given as one, at their mean, since the cell's shape and its k-points can split them, and can lower the point group too. Wavenumbers are harmonic unless they're called anharmonic, and are for each element's commonest isotope. Whether a mode shows in infrared absorption or Raman scattering isn't calculated. A light atom's force constants and own wavenumbers are with every other atom held, along its three principal axes, and aren't lines of a spectrum. Its quartiles are those of the wavenumbers among which its kinetic energy along that axis is shared once all atoms move. Inside the host's bands these are rough, since they rest mostly on the perfect crystal's force constants, and are no sharp lines. A small v is a vacancy.", "notes": ["In the search this charge was not stable in r²SCAN, so it may not occur in equilibrium."], "structure_in_r²SCAN": {"shape": "One Ta lies on a 7-fold site of Zr, with 6 O at 2.05 to 2.25 Å and 1 N at 2.08 Å. One N lies on a 4-fold site of O, with 1 Ta at 2.08 Å, 3 Zr at 2.12 to 2.21 Å and 5 O at 2.65 to 2.74 Å. Those two atoms are 2.08 Å apart.", "point_group": "C1", "atoms_Å": {"N#1": "0.000 0.000 0.000", "Ta#2": "0.931 -1.454 -1.165", "Zr#3": "0.560 1.502 1.391", "Zr#4": "-1.621 -1.036 0.989", "Zr#5": "-1.137 1.017 -1.598", "O#6": "-2.463 -0.399 -0.886"}, "largest_force_left_eV/Å": 0.007}, "electrons_in_r²SCAN": {"net_spin_μB": 1, "moments_in_the_atoms'_spheres_μB": {"Ta#2": 0.51, "Zr#5": 0.06}, "least_gap_within_one_spin_at_the_k_point_eV": 0.54, "energies_of_other_net_spins_above_it_unrelaxed_eV": {"3 μB": 4.1}}, "top_of_the_host's_phonon_bands_in_r²SCAN": "806 cm⁻¹, from the force constants of a perfect cell of 144 sites. Those lack the long-range field of the longest longitudinal optical waves, which may lie higher, or in a gap. Without that field a gap among the optical bands can also close, and a mode in it then isn't listed.", "local_modes": "In r²SCAN none was found about N#1, whose motion is shared among the host's own modes, or only weakly localised.", "light_atoms_in_r²SCAN": [{"atom": "N#1", "neighbours_Å": {"Ta#2": 2.083, "Zr#3": 2.123, "Zr#4": 2.163, "Zr#5": 2.209, "O#6": 2.648}, "principal_axes": [{"axis": "0.16 0.70 0.70", "force_constant_eV/Å²": 21.1, "own_wavenumber_cm⁻¹": 641, "quartiles_cm⁻¹": [590, 660, 710]}, {"axis": "0.30 0.64 -0.71", "force_constant_eV/Å²": 14.5, "own_wavenumber_cm⁻¹": 531, "quartiles_cm⁻¹": [440, 550, 570]}, {"axis": "0.94 -0.32 0.10", "force_constant_eV/Å²": 11.7, "own_wavenumber_cm⁻¹": 477, "quartiles_cm⁻¹": [410, 480, 540]}]}], "own_wavenumber_of_N#1_along_its_stiffest_axis": {"by_method_cm⁻¹": {"r²SCAN": 641, "HSE06": 646, "PBEsol": 611, "RPBE": 631}, "methods'_range_as_%_of_their_mean": 5.5}, "bonds_by_method_Å": {"N#1–Ta#2": {"r²SCAN": 2.083, "HSE06": 2.11, "PBEsol": 2.061, "RPBE": 2.063}}, "host_crystal": {"primitive_cell_Å": ["5.1534 0.0000 -0.0098", "0.0000 5.2249 0.0000", "-0.8617 0.0000 5.2606"], "supercell_matrices": {"72 sites": [[-1, 1, 1], [-1, -1, 1], [1, 0, 2]]}}, "run_times": ["r²SCAN relaxation, force constants and local modes, in VASP, in the small cell (72 atoms): 2,341 s on 16 vCPUs (AMD EPYC).", "HSE06 relaxation and displacements, in VASP, in the small cell (72 atoms): 8,226 s on 32 vCPUs (Intel Xeon).", "PBEsol relaxation and displacements, in VASP, in the small cell (72 atoms): 778 s on 16 vCPUs (AMD EPYC).", "RPBE relaxation and displacements, in VASP, in the small cell (72 atoms): 987 s on 16 vCPUs (AMD EPYC).", "r²SCAN single point at another spin, in VASP, in the small cell (72 atoms): 168 s on 16 vCPUs (AMD EPYC)."]}